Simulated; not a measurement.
{"property": "nucleation of a metal on a surface: a small cluster", "metal": "Rh", "atoms": 3, "substrate": "β-Si₃N₄(0001) with 6.0 Si–H and 6.0 NH per nm²", "series": ["Rh clusters on β-Si₃N₄(0001) with 6.0 Si–H and 6.0 NH per nm², by the number of atoms", "Clusters of 3 atoms on β-Si₃N₄(0001) with 6.0 Si–H and 6.0 NH per nm², by the metal", "Clusters of 3 Rh atoms, by the substrate"], "slab": "The slab was cut from the bulk crystal, with five atomic planes. Its lowest layers are held at the bulk's places, and their cut bonds are capped with H. Its top was annealed with the learned potential PET-MAD-S 1.6, and r²SCAN+rVV10 then chose among several forms. Its cell has 141 atoms. The crystal's own narrow channels run straight through the slab, to its held back.", "method": "Plane-wave PAW DFT, with a dipole correction, a 2×2 k-mesh and 0.03 eV of Gaussian smearing, from which the energies are extrapolated to none. r²SCAN+rVV10 (cutoff 510 eV) chose the structures. PBEsol (510 eV) and rev-vdW-DF2 (510 eV) relaxed those again wherever they give a value, with no wider search. All are on r²SCAN+rVV10's lattice. In the DFT code each final energy had a search for lower electronic states with collinear spins, which doesn't try every magnetic order. There is no spin–orbit, zero-point or thermal term, and no vibrations were calculated. The free atom is in each method's lowest state, which needn't be the real atom's.", "search": "The learned potentials PET-MAD-S v1.6.0 and PET-OMat-S v1.0.0 (with D3) and a third one relaxed 530 random, grown and altered starts, and any that split or came within 4.3 Å of its periodic image was dropped. r²SCAN+rVV10 at 450 eV on a 1×1 k-mesh shifted off Γ began to relax 9 of their low structures, and went on with 1, of which 1 had the full settings. A potential also chose some of the relaxations' steps, but every structure here ends on DFT's own forces (at most 0.06 eV/Å, or 0.08 in the other relaxed methods).", "definitions": "On the learned potentials most of this metal's clusters break bonds of this surface, so flat and heaped ones aren't compared. The energies are of the lowest structure that was met by relaxing clusters onto the surface, and include any reaction, so the binding against free atoms is only a lower bound. A positive binding is a gain.", "known_errors": "This method missed our own marks against measurements. In r²SCAN+rVV10, dimers' binding on metals had a median error of 47% (0.09 eV; always guessing the measured median gives 34%), too strong in 6 of 14, with the right sign in 10 of 11 changes over 0.1 eV. Lone atoms' binding, nearly all on metals, had a median error of 26% (0.53 eV; always guessing the measured median gives 15%), too strong in 21 of 26, with the right sign in 48 of 62 changes over 0.1 eV. Whether the flat cluster of six is the lower gave the observed wetting in 50 of 59 pairs, and wrongly said 'wets' in 9 and 'does not wet' in 0, while guessing that metals alone are wetted gets 50. No nitride, silica or passivated face was among these. A search of twice the effort from another seed, on 5 random pairs of this sort, ended over 0.1 eV lower for 3 of 10 structures and as much higher for 1 (by at most 0.6 eV, or 4% of that one's binding against free atoms).", "doubts": ["Some of these results are doubtful; see the notes after them."], "energies_eV": {"energy per atom over the bulk metal": {"r²SCAN+rVV10": 1.8, "PBEsol": 1.71, "rev-vdW-DF2": 1.78}, "binding per atom, against free atoms": {"r²SCAN+rVV10": 3.99, "PBEsol": 4.97, "rev-vdW-DF2": 4.33}}, "structures_in_r²SCAN+rVV10": {"surface_cell_ang": [[13.16, 0.0], [-6.58, 11.4]], "lowest": {"shape": "planar", "distances_between_neighbours_ang": [2.55, 2.64, 2.74], "each_atom's_nearest_in_the_slab_ang": ["H 1.60, N 2.21, Si 2.25", "H 1.59, N 2.09, Si 2.22", "H 1.61, Si 2.21, N 2.25"], "heights_over_the_clean_slab's_highest_atom_but_H_ang": [1.38, 1.26, 1.4], "slab_bonds_parted": {"H–Si": 3}, "largest_move_of_a_slab_atom_but_H_ang": 0.19, "bader_charge_e": -1.06, "atoms'_Hirshfeld_moments_muB": [0.4, 0.1, 0.4], "moment_of_the_cell_muB": 1.0, "highest_filled_and_lowest_empty_level_on_the_mesh_from_the_vacuum_eV": [-4.72, -3.89], "binding_within_the_cluster_lifted_off_and_frozen_eV": 5.02, "binding_of_that_frozen_cluster_to_the_slab_eV": 6.95, "distance_to_its_periodic_image_ang": 10.6, "atoms_from_its_middle_ang": ["Rh -1.04 1.04 0.03", "Rh -0.49 -1.45 -0.09", "Rh 1.53 0.41 0.05"], "nearest_slab_atoms_ang": ["H -0.42 -3.02 0.16", "H -1.58 0.04 1.16", "H 0.94 1.43 1.15", "N -2.03 -1.52 -1.50", "Si 1.43 2.04 -1.43", "N -0.30 2.43 -1.52", "Si 1.01 -2.39 -1.42", "N 2.23 -1.07 -1.48", "Si -2.57 0.21 -1.39", "H -2.66 -2.14 -0.99", "H -0.52 3.30 -1.03", "H 3.09 -1.35 -1.02", "N 0.19 -2.42 -2.98", "N 1.87 1.30 -2.97", "Si -1.52 -2.33 -2.97", "N -2.18 0.91 -2.97", "Si 2.65 -0.23 -2.95", "Si -1.25 2.36 -2.97", "H 4.47 1.82 -0.71"]}}, "lone_adatom": {"in_r²SCAN+rVV10": {"each_atom's_nearest_in_the_slab_ang": ["H 1.57, Si 2.19, N 2.29"], "heights_over_the_clean_slab's_highest_atom_but_H_ang": [1.43], "slab_bonds_parted": {"H–Si": 1}, "largest_move_of_a_slab_atom_but_H_ang": 0.1, "bader_charge_e": -0.42, "atoms'_Hirshfeld_moments_muB": [0.9], "moment_of_the_cell_muB": 1.0, "highest_filled_and_lowest_empty_level_on_the_mesh_from_the_vacuum_eV": [-5.13, -3.55]}}, "free_atom's_unpaired_electrons": {"r²SCAN+rVV10": 3.0, "PBEsol": 3.0, "rev-vdW-DF2": 3.0, "HSE06+D3(BJ)": 3.0}, "bulk_metal_cohesive_energy_eV": {"r²SCAN+rVV10": 5.79, "PBEsol": 6.67, "rev-vdW-DF2": 6.11}, "clean_slab_in_r²SCAN+rVV10": {"band_edges_from_the_vacuum_on_a_3x3_mesh_through_Gamma_eV": [-5.17, -0.59]}, "other_runs": "Those of the lone adatom, the clean slab and the other references are in this pair's record of two atoms, and each smaller cluster's in its own.", "notes_on_the_results": {"doubts": ["Where a surface reacts, a wider search often finds a lower lone adatom, and this one has had none. So no binding of a lone adatom, or against one, is given.", "On the learned potentials, bonds of the slab parted under 100% of the clusters of four that were let down on it. Such structures are many, so a lower one may well have been missed, for the lone adatom too."]}, "run_times": ["relaxations with a learned potential, and not DFT, 2 runs (144 atoms): 16 to 28 s each on one shared H100.", "search for a cluster's structures on the learned potential PET-MAD-S v1.6.0 (144 atoms): 2,794 s on 8 vCPUs (AMD EPYC).", "search for a cluster's structures on the learned potential PET-OMat-S v1.0.0 (144 atoms): 1,839 s on 8 vCPUs (AMD EPYC).", "r²SCAN+rVV10 points of a first look at a cluster, in the DFT code, 6 runs (144 atoms): 125 to 295 s each on 8 vCPUs (AMD EPYC, AMD EPYC 9755, Intel Xeon).", "r²SCAN+rVV10 points of a first look at a cluster (first steps chosen on PET-MAD-S v1.6.0, corrected to them), in the DFT code, 2 runs (144 atoms): 234 to 328 s each on 8 vCPUs (AMD EPYC 9755, Intel Xeon).", "r²SCAN+rVV10 points of a first look at a cluster (first steps chosen on PET-OMat-S v1.0.0, corrected to them), in the DFT code (144 atoms): 342 s on 8 vCPUs (Intel Xeon).", "r²SCAN+rVV10 points that relax a cluster (first steps chosen on PET-MAD-S v1.6.0, corrected to them), in the DFT code (144 atoms): 311 s on 8 vCPUs (AMD EPYC 9755).", "r²SCAN+rVV10 points that relax a cluster, with the search for lower states (first steps chosen on PET-MAD-S v1.6.0, corrected to them), in the DFT code (144 atoms): 433 s on 16 vCPUs (AMD EPYC).", "PBEsol points that relax a cluster, with the search for lower states (first steps chosen on PET-MAD-S v1.6.0, corrected to them), in the DFT code (144 atoms): 486 s on 16 vCPUs (Intel Xeon).", "rev-vdW-DF2 points that relax a cluster, with the search for lower states (first steps chosen on PET-MAD-S v1.6.0, corrected to them), in the DFT code (144 atoms): 569 s on 16 vCPUs (AMD EPYC 9755).", "r²SCAN+rVV10 single points of a cluster lifted off its slab, with the search for lower states, in the DFT code (3 atoms): 480 s on 8 vCPUs (AMD EPYC 9755)."]}